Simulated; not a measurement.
{"formula": "Zn4MnSe5", "space_group": "I-4", "property": "effective masses", "method": {"name": "r²SCAN+rVV10 without spin–orbit coupling or phonons, as the bare bands' conductivity masses, averaged over each edge's carriers at 300 K", "program": "The DFT code and BoltzTraP2 26.3.1", "known_error": "We have no test on magnets, whose masses depend strongly on the functional."}, "notes": ["A carrier's mass is the harmonic mean over directions.", "The distance to the next band is the least at one k-point, among the states within 0.1 eV of the edge.", "Spin–orbit coupling splits a degenerate valence top, and can make the holes' density-of-states mass lighter.", "The moments are held in their order, which a real crystal may have lost at 300 K. Another order, even of nearly the same energy, can halve or double a heavy mass.", "The remaining notes are on the crystal's structure and ground state.", "Without a U, the gap in r²SCAN+rVV10 of a compound with moments on an open d shell can be several times too narrow.", "r²SCAN+rVV10 can choose the wrong magnetic order, or give one to a crystal that really has none."], "structure": {"cell": {"a": 8.979, "c": 5.685}, "sites": [["Zn", "8g", 0.0998, 0.3022, 0.5007], ["Mn", "2a", 0, 0, 0], ["Se", "2c", 0, 0.5, 0.25], ["Se", "8g", 0.1027, 0.7962, 0.7425]], "relaxed_in": "r²SCAN+rVV10", "starting_structure": "a guess, made by putting other elements into a structure that a learned potential had relaxed, and scaling its cell"}, "values": {"electron_mass_mₑ": 0.19, "electron_masses_by_direction_mₑ": {"in the ab plane": 0.18, "along c": 0.2}, "electron_density_of_states_mass_mₑ": 0.18, "effective_density_of_conduction_states_at_300_K_per_cm3": 1.9e+18, "distance_to_the_next_conduction_band_of_its_spin_eV": 0.62, "hole_mass_mₑ": 1.0, "hole_masses_by_direction_mₑ": {"in the ab plane": 1.1, "along c": 0.87}, "hole_density_of_states_mass_mₑ": 2.2, "effective_density_of_valence_states_at_300_K_per_cm3": 8.1e+19, "distance_to_the_next_valence_band_of_its_spin_eV": 0.0}, "ground_state": {"method": "r²SCAN+rVV10", "program": "dft", "energy_above_hull_meV_per_atom": 14, "magnetic_order": "antiferromagnetic"}, "notes_on_the_results": {"notes": ["Two bands of one spin meet at the valence top, to within 5 meV.", "The magnetic cell is twice as large as the crystal's primitive cell. That folds the bands, so the next band can be the same one, brought from another wavevector."]}, "run_times": {"this_property": ["r²SCAN+rVV10 single point with band energies, 6 runs (20 atoms, 90 k-points, spin-polarised): from 23 s (bands at 26 k-points) to 3.8 min (bands at 320 k-points) on 16 vCPUs (AMD EPYC), summing to 14 min.", "BoltzTraP2, band interpolation and Boltzmann transport (20 atoms, 8 bands, 662 irreducible k-points): 14 s on 4 vCPUs (AMD EPYC).", "Together these used 3.9 vCPU-hours."]}}